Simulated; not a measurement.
{"title": "Ordered monolayers of R–C≡CH (R = dodecyl) on Ge(111), with one H on each top Ge atom", "method": "Plane-wave PAW DFT in VASP 6.6.1, at 0 K with no vibrations. rev-vdW-DF2 relaxed the structures, and r²SCAN+rVV10, optB88-vdW and BEEF-vdW are single points on those. The three vdW-DFs use VASP's recommended PAW datasets at 500 eV, and r²SCAN+rVV10 harder ones at 600 eV. The single points have real-space projectors, a dipole correction and on a metal a finer mesh of k-points than the relaxations. Smearing is Gaussian, of 0.15 eV on a metal and otherwise 0.03, and energies are extrapolated to none. At each density, rigid molecules with extended chains were packed from random starts, the learned potential PET-MAD-S with D3 relaxed and varied the best of those, and DFT relaxed the lowest few. The free molecule is the lowest of up to four conformers, with its chain extended.", "known_errors": "This kind of calculation missed our marks against measured monolayers, each of which was compared at its measured density, or else at the one with the lowest energy per molecule. For 33 layers the change of work function was off by 0.5 to 0.6 eV (69 to 87%, by the functional), mostly too negative, which is about as poor as guessing one value. Only 8 of those were measured from a clean face, and there rev-vdW-DF2 was off by 0.4 eV (56%). The tilts of 22 were off by 23° (109%), mostly too large. The thicknesses of 13 were off by 18%, and the densities of 18 by 19%, both mostly too small. The energies are unchecked. A second, harder search of 55 random layers found a packing over 0.1 eV lower for 3 of them, by up to 0.3 eV (16%). It moved their changes of work function, which depend strongly on the packing, by about 0.14 eV (12%) on average, and by up to 1.6 eV. Finer k-points moved 16 layers' energies by at most 0.02 eV (0.3% on average). The layer is a perfect crystal with at most three molecules in its cell, on a flat face. So small a cell can space the heads unevenly, which overstates a layer's crowding. A real layer has disordered chains, domains and pinholes, and may rebuild the face, as thiolates do on Cu, Ag and Au by binding adatoms. The search started from the stated form of the head, with acidic protons free to move, so another form may be lower. No barrier to forming the layer, or to its falling apart, was calculated. The energies leave out the entropy that a gas loses on binding, and any solvent, so they don't by themselves say which density forms. ", "face": {"name": "Ge(111), with one H on each top Ge atom", "made": "The slab was cut from the bulk crystal, with 3 bilayers and an H-capped back. The lowest bilayer and its H are held. It keeps the lattice constants of r²SCAN+rVV10, and was relaxed again in each layer's own cell."}, "molecule": {"formula": "C₁₄H₂₆", "smiles": "C#CCCCCCCCCCCCC", "R": "dodecyl"}, "equation": "Ge–H* + R–C≡CH → Ge–CH=CHR*", "notation": "* marks what is on the face, and a negative energy is downhill from the clean face and the gas. A tilt is from the face's normal, and the thickness runs from the clean face's highest atom to each molecule's highest, both other than H, and is averaged over the cell's molecules. The change of work function is that of the vacuum level over the face, against that under the slab. It leaves out band bending.", "layers": [{"molecules_per_nm²": 4.81, "area_per_molecule_Å²": 20.8, "molecules_in_the_cell": 2, "k_points": "2×4", "energy_of_the_equation_per_molecule_eV": {"rev-vdW-DF2": -2.92, "r²SCAN+rVV10": -3.06, "optB88-vdW": -3.35, "BEEF-vdW": -2.49}, "energy_per_area_in_rev-vdW-DF2_eV_per_nm²": -14.0, "change_of_work_function_eV": {"rev-vdW-DF2": -1.09, "r²SCAN+rVV10": -1.1, "optB88-vdW": -1.1, "BEEF-vdW": -1.1}, "tilt_of_each_tail_degrees": [35, 36], "thickness_Å": 15.4, "gauche_bonds_within_the_cell's_tails": 0, "each_molecule's_bonds_to_the_face_Å": ["C–Ge 1.95", "C–Ge 1.96"], "packings_relaxed_with_the_potential": 80, "DFT's_other_packings_above_it_eV_per_molecule": [0.02, 0.04]}, {"molecules_per_nm²": 3.61, "area_per_molecule_Å²": 27.7, "molecules_in_the_cell": 1, "k_points": "3×4", "energy_of_the_equation_per_molecule_eV": {"rev-vdW-DF2": -2.85, "r²SCAN+rVV10": -2.97, "optB88-vdW": -3.27, "BEEF-vdW": -2.47}, "energy_per_area_in_rev-vdW-DF2_eV_per_nm²": -10.3, "change_of_work_function_eV": {"rev-vdW-DF2": -0.86, "r²SCAN+rVV10": -0.87, "optB88-vdW": -0.87, "BEEF-vdW": -0.87}, "tilt_of_each_tail_degrees": [52], "thickness_Å": 12.2, "gauche_bonds_within_the_cell's_tails": 0, "each_molecule's_bonds_to_the_face_Å": ["C–Ge 1.96"], "packings_relaxed_with_the_potential": 64, "DFT's_other_packings_above_it_eV_per_molecule": [0.02, 0.02]}], "between_the_densities": {"molecules_per_nm²_with_the_lowest_energy_per_molecule": {"rev-vdW-DF2": 4.81, "r²SCAN+rVV10": 4.81, "optB88-vdW": 4.81, "BEEF-vdW": 4.81}, "one_density_is_within_0.05_eV_of_the_lowest_in_every_method": true, "energy_of_each_added_molecule_eV": {"from 3.61 to 4.81 per nm²": {"rev-vdW-DF2": -3.1, "r²SCAN+rVV10": -3.3, "optB88-vdW": -3.6, "BEEF-vdW": -2.5}}, "note": "An added molecule's energy is a small difference between two layers, which magnifies their errors several times."}, "structure_of_one_layer": {"molecules_per_nm²": 3.61, "cell_Å": [[-0.0, 6.928, 0.0], [-4.0, 0.0, 0.0], [0.0, 0.0, 48.0]], "atoms_Å": ["Ge 0.00 0.00 2.54 held", "H 0.00 0.00 1.00 held", "Ge 0.00 2.31 3.36 held", "Ge -4.01 2.30 5.82", "Ge -2.01 1.14 6.67", "Ge -1.98 1.12 9.14", "Ge -3.97 6.88 9.95", "Ge -2.00 3.46 2.54 held", "H -2.00 3.46 1.00 held", "Ge -2.00 5.77 3.36 held", "Ge -1.99 5.77 5.82", "Ge -3.99 4.61 6.65", "Ge -3.98 4.59 9.11", "Ge -1.97 3.44 9.91", "H -1.96 3.51 11.47", "C -4.16 6.94 11.90", "C -3.47 7.80 12.67", "C -3.78 8.12 14.10", "C -4.22 9.59 14.24", "C -4.56 9.99 15.67", "C -4.97 11.46 15.79", "C -5.34 11.85 17.22", "C -5.75 13.32 17.38", "C -6.12 13.70 18.81", "C -6.51 15.17 18.98", "C -6.89 15.53 20.41", "C -7.27 17.01 20.58", "C -7.66 17.37 22.02", "C -8.05 18.84 22.18", "H -4.98 6.34 12.33", "H -2.67 8.40 12.23", "H -2.88 7.95 14.73", "H -4.57 7.45 14.48", "H -5.09 9.77 13.58", "H -3.41 10.24 13.85", "H -3.70 9.80 16.33", "H -5.38 9.35 16.05", "H -5.83 11.66 15.12", "H -4.15 12.10 15.43", "H -4.49 11.64 17.89", "H -6.17 11.21 17.58", "H -4.92 13.97 17.04", "H -6.60 13.54 16.70", "H -6.96 13.05 19.15", "H -5.27 13.47 19.48", "H -5.68 15.81 18.64", "H -7.36 15.40 18.30", "H -6.05 15.29 21.09", "H -7.74 14.90 20.74", "H -8.11 17.25 19.91", "H -6.42 17.64 20.26", "H -6.82 17.14 22.69", "H -8.49 16.72 22.34", "H -7.21 19.51 21.92", "H -8.36 19.07 23.21", "H -8.89 19.09 21.51"]}, "run_times": ["rev-vdW-DF2 relaxation of a molecule in VASP, with the learned potential PET-MAD-S choosing the steps (40 atoms): 304 s on 32 vCPUs (Intel Xeon).", "single points of a molecule in VASP, in rev-vdW-DF2, optB88-vdW, BEEF-vdW (40 atoms): 408 s on 32 vCPUs (AMD EPYC).", "single points of a molecule in VASP, in r²SCAN+rVV10 (40 atoms): 608 s on 32 vCPUs (AMD EPYC).", "search over packings with the learned potential PET-MAD-S and D3 (104 atoms): 589 s on 32 vCPUs (AMD EPYC).", "rev-vdW-DF2 relaxation in VASP, with the learned potential PET-MAD-S choosing the steps, 6 runs (56 to 104 atoms): 349 to 1,414 s each on 32 vCPUs (AMD EPYC, Intel Xeon).", "rev-vdW-DF2 relaxation in VASP, with the learned potential PET-MAD-S choosing the steps, 4 runs (16 to 24 atoms): 368 to 640 s each on 16 vCPUs (AMD EPYC, Intel Xeon).", "single points in VASP, in rev-vdW-DF2, optB88-vdW, BEEF-vdW, 2 runs (56 to 104 atoms): 631 to 2,238 s each on 32 vCPUs (AMD EPYC, Intel Xeon).", "single points in VASP, in r²SCAN+rVV10, 4 runs (16 to 104 atoms): 458 to 1,406 s each on 32 vCPUs (AMD EPYC).", "single points in VASP, in rev-vdW-DF2, with spin, 2 runs (56 to 104 atoms): 402 to 638 s each on 32 vCPUs (AMD EPYC).", "single points in VASP, in rev-vdW-DF2, optB88-vdW, BEEF-vdW, 2 runs (16 to 24 atoms): 1,128 to 1,718 s each on 16 vCPUs (AMD EPYC).", "search over packings with the learned potential PET-MAD-S and D3 (56 atoms): 267 s on 16 vCPUs (AMD EPYC)."]}